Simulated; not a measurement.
{"formula": "Ga4GeS7", "space_group": "Pc", "property": "dielectric response", "method": {"name": "r²SCAN perturbation theory, at 0 K", "program": "dft", "known_error": "In our tests against measurements, in r²SCAN, electronic permittivities of main-group and closed-shell compounds were typically 4% too high (65 crystals), and static ones under 20 were 4% off (85, mostly measured at room temperature)."}, "notes": ["The indices and the reflectance, at normal incidence, hold well below the gap and above the vibrations, and the polarisability is by Clausius and Mossotti's relation. A single permittivity is a mean over directions, and the single index and the reflectance follow from the mean electronic permittivity. The principal indices are listed lowest first, and the birefringence is their spread.", "Tensors have x along a and y in the plane of a and b, and a Born tensor is that of the atom at its site's listed position, with a row for each direction of the field. An element's sites are numbered in the structure's order.", "The listed frequencies are harmonic, at Γ and transverse, with each degenerate set given once. Stability away from Γ wasn't calculated.", "The static permittivity is for a cell that keeps its shape, so it leaves out any part from a piezoelectric strain.", "The remaining notes are on the crystal's structure and ground state.", "The gap in r²SCAN is typically 20 to 30% too narrow, by our tests."], "caution": "Some of these results are doubtful; see the notes after them.", "structure": {"cell": {"a": 7.221, "b": 6.451, "c": 12.467, "beta": 107.14}, "sites": [["Ga", "2a", 0, 0.0748, 0], ["Ga", "2a", 0.2566, 0.4228, 0.5094], ["Ga", "2a", 0.3794, 0.2497, 0.2459], ["Ga", "2a", 0.5153, 0.0823, 0.0035], ["Ge", "2a", 0.8726, 0.3213, 0.223], ["S", "2a", 0.0976, 0.0572, 0.1937], ["S", "2a", 0.2206, 0.2492, 0.9305], ["S", "2a", 0.3569, 0.4192, 0.6951], ["S", "2a", 0.4866, 0.2566, 0.4415], ["S", "2a", 0.6151, 0.0608, 0.1971], ["S", "2a", 0.7324, 0.2665, 0.95], ["S", "2a", 0.9668, 0.2579, 0.4321]], "relaxed_in": "r²SCAN", "starting_structure": "a guess, made by putting other elements into another crystal's structure, and relaxing or resizing it with learned potentials"}, "values": {"static_permittivity": 11.2, "electronic_permittivity": 5.47, "ionic_permittivity": 5.73, "refractive_index": 2.34, "principal_refractive_indices": [2.248, 2.365, 2.399], "birefringence": 0.151, "reflectance_below_the_gap": 0.161, "electronic_polarisability_Å3_per_formula_unit": 39.6, "static_permittivity_tensor": [[10.2, 0, 0.5], [0, 7.33, 0], [0.5, 0, 16.1]], "electronic_permittivity_tensor": [[5.59, 0, -0.01], [0, 5.05, 0], [-0.01, 0, 5.75]], "born_charges_e": [{"site": "Ga1", "mean": 2.49, "tensor": [[2.82, -0.33, -0.25], [0.37, 2.38, 0.58], [-0.23, 1.03, 2.29]]}, {"site": "Ga2", "mean": 2.64, "tensor": [[2.38, 0, -0.01], [0.08, 2.96, 0.85], [0.1, 0.79, 2.58]]}, {"site": "Ga3", "mean": 2.58, "tensor": [[2.91, 0.01, -0.27], [0.09, 2.1, -0.31], [0.11, -0.3, 2.74]]}, {"site": "Ga4", "mean": 2.55, "tensor": [[2.78, 0.36, 0.25], [-0.38, 2.46, 0.55], [0.2, 0.81, 2.41]]}, {"site": "Ge", "mean": 2.17, "tensor": [[2.56, -0.04, 0.18], [-0.07, 0.91, 0.08], [-0.14, 0.34, 3.03]]}, {"site": "S1", "mean": -1.75, "tensor": [[-2.4, 0.37, -0.06], [0.01, -1.0, -0.33], [0.09, -0.65, -1.85]]}, {"site": "S2", "mean": -1.8, "tensor": [[-2.21, 0.02, -0.07], [0.03, -2.23, 0.02], [-0.03, -0.11, -0.97]]}, {"site": "S3", "mean": -1.63, "tensor": [[-1.02, 0.01, 0.1], [0, -1.74, -0.74], [0.01, -0.71, -2.14]]}, {"site": "S4", "mean": -1.88, "tensor": [[-1.45, 0.61, 0.37], [0.4, -2.0, 0.25], [0.23, 0.3, -2.21]]}, {"site": "S5", "mean": -1.74, "tensor": [[-2.5, -0.37, 0.11], [0, -0.97, -0.47], [-0.09, -0.51, -1.74]]}, {"site": "S6", "mean": -1.73, "tensor": [[-2.52, 0, 0.02], [0.01, -1.04, -0.02], [0.04, -0.28, -1.64]]}, {"site": "S7", "mean": -1.89, "tensor": [[-1.34, -0.51, -0.36], [-0.43, -1.83, 0.13], [-0.29, 0.71, -2.51]]}], "infrared_active_frequencies_cm-1": [44, 46, 61, 68, 70, 71, 74, 75, 80, 87, 95, 98, 102, 103, 104, 107, 111, 113, 114, 119, 124, 126, 137, 141, 144, 147, 148, 162, 163, 176, 186, 208, 209, 242, 243, 257, 268, 282, 285, 292, 295, 299, 306, 308, 310, 315, 315, 318, 320, 324, 325, 329, 335, 336, 339, 342, 343, 344, 349, 358, 358, 375, 376, 380, 383, 394, 396, 401, 411], "permittivity_that_each_adds": [0.73, 0.0, 0.0, 0.65, 1.12, 0.0, 0.0, 0.15, 0.02, 0.08, 0.02, 0.11, 0.0, 0.0, 0.03, 0.01, 0.0, 0.08, 0.0, 0.15, 0.01, 0.03, 0.16, 0.02, 0.01, 0.01, 0.05, 0.04, 0.02, 0.02, 0.1, 0.02, 0.12, 0.35, 0.0, 0.01, 0.0, 0.01, 0.16, 0.06, 0.01, 0.14, 0.03, 0.05, 0.03, 0.11, 0.04, 0.15, 0.03, 0.1, 0.02, 0.25, 0.03, 0.0, 0.01, 0.01, 0.04, 0.03, 0.04, 0.03, 0.02, 0.01, 0.07, 0.01, 0.02, 0.04, 0.0, 0.06, 0.01], "other_optical_frequencies_cm-1": [], "highest_polar_longitudinal_frequency_cm-1": 415}, "ground_state": {"method": "r²SCAN", "program": "dft", "energy_above_hull_meV_per_atom": 7, "magnetic_order": "none"}, "notes_on_the_results": {"notes": ["The k-mesh may be coarse for the vibrations. It wasn't refined further, since a small error in their forces would change the static permittivity by under 4%.", "Of the 5.73 that the ions add to the mean permittivity, 1.12 comes from the vibration at 70 cm⁻¹ (kinetic energy 73% S and 19% Ge), 0.73 from that at 44 cm⁻¹ (50% Ga, 31% S and 19% Ge) and 0.65 from that at 68 cm⁻¹ (42% S, 35% Ge and 24% Ga). The polar vibrations' mean frequency, weighted by what each adds and taken over inverse squares, is 81 cm⁻¹.", "The lowest optical vibration's kinetic energy is 50% Ga, 31% S and 19% Ge, and the highest one's 74% S and 26% Ga."]}, "run_times": {"this_property": ["r²SCAN DFPT Γ-point phonons, permittivity and Born charges with their ground state (24 atoms, 36 k-points, further k-points of its own for the field's response): 1.7 min on 16 vCPUs (AMD EPYC)."]}}